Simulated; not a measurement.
{"formula": "La2Pd6As", "space_group": "R-3m", "property": "orbital make-up of the electronic states", "method": {"name": "r²SCAN, with Löwdin's projections of the states", "program": "our DFT code", "known_error": "In our tests on 61 crystals, our DFT code and VASP agreed within 0.05 eV on a centre and 1 point on a share nine times in ten, but another choice of orbitals often changes a share by 10 to 60% of itself, and typically moves a centre by 0.1 eV, or by 0.3 for an early metal's d and 0.7 for a metal's p."}, "notes": ["Our DFT code projects the states on free atoms' orbitals, made orthogonal by Löwdin's method, and our own script averages over energy, so counts and shares are approximate.", "A shell's centre is the mean energy of the middle 80% of its filled states, over all its element's atoms, and its marks are the means around their 10% and 90% points. Its count includes its share of the bonds, so a formally empty shell has one too.", "Energies are from the Fermi level, and states are counted down to −12 eV, or −17 for La 5d, As 4s and As 4p. A shell may have gaps between its marks, so its centre is a mean and needn't be a level. Weight in a distant band can pull a mark far out, and the centre too.", "Densities of states are of both spins, and are converged to about 5%, except beside narrow peaks and in dips. Those at the Fermi level are averaged over about 0.1 eV, so beside a steep edge they take in its tail.", "The rest of the states lies in shells that aren't named, such as most elements' outer s, or in no orbital, as between the atoms. Most metals' empty p shells aren't projected on, so their neighbours' counts and shares take in part of that weight.", "The d shell of La is wide enough to take in part of the neighbours' states, so its weight in the filled states and at the Fermi level can be too high.", "The f shell of La is empty in the free atom, so its count is mixed in from other states, and its weight in the filled states and at the Fermi level depends much on the projection."], "caution": "The crystal's structure or ground state is in some doubt; see the notes after the results.", "structure": {"cell": {"a": 5.786, "c": 17.79}, "sites": [["La", "6c", 0, 0, 0.268], ["Pd", "18h", 0.1622, 0.8378, 0.563], ["As", "3a", 0, 0, 0]], "relaxed_in": "r²SCAN", "starting_structure": "a guess, made by putting other elements into another crystal's structure, and relaxing or resizing it with learned potentials"}, "values": {"filled_shells": {"La 5d": {"electrons_per_atom": 2.0, "centre_eV": -3.13, "lower_mark_eV": -5.3, "upper_mark_eV": -0.5}, "La 4f": {"electrons_per_atom": 0.2, "centre_eV": -2.65, "lower_mark_eV": -4.4, "upper_mark_eV": -0.6}, "Pd 4d": {"electrons_per_atom": 9.3, "centre_eV": -3.23, "lower_mark_eV": -4.7, "upper_mark_eV": -1.8}, "As 4s": {"electrons_per_atom": 1.5, "centre_eV": -12.18, "lower_mark_eV": -12.4, "upper_mark_eV": -7.0}, "As 4p": {"electrons_per_atom": 3.6, "centre_eV": -4.3, "lower_mark_eV": -6.1, "upper_mark_eV": -0.9}}, "states_at_the_fermi_level_per_eV_per_atom": 0.58, "mean_states_per_eV_per_atom_in_ranges_from_the_fermi_level": {"−1.5 to 0 eV": 0.37, "−0.3 to 0 eV": 0.5, "0 to 0.3 eV": 0.52, "0 to 1.5 eV": 0.47}, "shares_at_the_fermi_level_percent": {"Pd 4d": 39, "La 5d": 23, "As 4p": 12, "La 4f": 3, "As 4s": 2, "the rest": 22}, "states_at_the_fermi_level_per_eV_per_atom_of_its_element": {"La 5d": 0.61, "La 4f": 0.071, "Pd 4d": 0.34, "As 4s": 0.096, "As 4p": 0.62}}, "ground_state": {"method": "r²SCAN", "program": "our DFT code", "energy_above_hull_meV_per_atom": 26, "magnetic_order": "none"}, "notes_on_the_results": {"notes": ["Within 1.5 eV of the Fermi level the density of states, per eV and atom and averaged over about 0.1 eV, is highest (0.81) at the upper end of that range. Within 1.5 eV of the Fermi level it is lowest (0.19) at −0.95 eV.", "The remaining notes are on the crystal's structure and ground state.", "Learned potentials relaxed some other structures of this formula and put them higher, and DFT didn't calculate them, so one may still be lower."]}, "run_times": {"this_property": ["Our DFT code, r²SCAN single point with density of states (9 atoms, 8×8×8 k-mesh, 14×14×14 k-mesh for the density of states): 18 s on 16 vCPUs (AMD EPYC)."]}}